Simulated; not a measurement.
{"material": "R-3c Al₂O₃(01-12) on P2₁2₁2₁ Ag₂SiO₃(010)", "family": "junctions of semiconductors and insulators", "design": {"substrate": "Ag2SiO3", "film": "Al2O3", "fit": 1}, "method": "One abrupt interface between two stoichiometric slabs in vacuum, at 0 K, with the film strained to the substrate. Indices are on the axes of each space group's standard setting. Each crystal was relaxed beforehand in r²SCAN+rVV10 in VASP. The learned potential PET-MAD ranked its faces and endings, and with D3 chose the arrangement, and but for magnetic metals and some other magnets set the film's thinning and inner displacements and each slab's far face, which DFT holds as they are. r²SCAN+rVV10 in our DFT code (PAW, 480 eV, dipole correction) relaxed up to 6 Å on each side of the interface, and the same atoms of each slab alone, for up to three pairs of endings. The values are those of the pair with the highest work of separation less the cost of its two cuts, which is the potential's less what the bare slabs gain in DFT. Band edges are those of the unstrained bulk crystals in HSE06, plus any spin–orbit shift from r²SCAN in VASP, lined up by the atoms' potentials in each slab's middle, and followed to the interface along any field there.", "check_against_measurements": {"summary": "The valence offsets were compared with published measurements on 103 pairs, whatever face was measured, and the conduction offsets on 40, many of them derived from measured gaps. They were 0.91 and 0.93 eV off (root mean square). Half of the valence offsets were within 0.38 eV, but 19 missed by over 1 eV, and the worst by 3.9 eV. Sorted afterwards, those with a face that is said to be made neutral by a partly filled plane, or with a warning of a field, did no better than predicting no change, and those with a gap of over 6 eV were about 1.2 eV off. The work and the dipole are unchecked. About a fifth of the library was added after this comparison: most of its magnets, ordered alloys and semimetals, every crystal of over 24 atoms, and those with Pr, Nd or a noble gas.", "properties": {"valence offset": {"bar": "missed, with a mean error in a change of 0.92 eV, against a bar of 0.35 and 1.76 for predicting no change", "least_change_taken_as_resolved": "0.95 eV"}, "conduction offset": {"bar": "missed, with a mean error in a change of 0.70 eV, against a bar of 0.35 and 1.42 for predicting no change", "least_change_taken_as_resolved": "0.95 eV"}}}, "known_limit": "Our DFT code often warns that a k-mesh, which is shifted off Γ, lacks the crystal's symmetry. For 107 bulk crystals with that warning, the HSE06 gaps were within 0.1 eV of VASP's. Its effect on the slabs is untested.", "warnings": ["Nothing tests how far the two crystals would react in time, or whether this interface could be grown. Other faces, endings or oxygen contents can give very different values."], "caution": "Some of these results are doubtful; see the notes after them.", "substrate": {"formula": "Ag2SiO3", "space_group": "P2_12_12_1", "lattice_lengths_A": [4.551, 6.998, 9.953], "face": "(010)", "cells_in_the_ending": 1, "outer_planes_before_relaxing": "AgO, AgSiO at 1.7 Å, O at 2.0 Å, O₂ at 3.0 Å (the cut goes through a plane of Ag₂O, and leaves it partly filled, with AgO)", "on_the_relaxed_bare_face": "each element's outermost atom lies at a depth of 0.0 Å for O, 0.3 Å for Ag and 1.5 Å for Si", "hse06_gap_eV": 2.02, "r2scan_rvv10_gap_without_spin_orbit_coupling_eV": 0.99, "spin_orbit_coupling_included": true, "bare_ionisation_energy_eV": 6.86, "bare_electron_affinity_eV": 4.84}, "film": {"formula": "Al2O3", "space_group": "R-3c", "lattice_lengths_A": [4.749, 4.749, 12.952], "face": "(01-12)", "cells_in_the_ending": 1, "outer_planes_before_relaxing": "O₂, Al₂ at 0.4 Å, O₂ at 1.1 Å, Al₂ at 1.8 Å", "on_the_relaxed_bare_face": "each element's outermost atom lies at a depth of 0.0 Å for O and 0.4 Å for Al", "note": "The lattice lengths are the unstrained crystal's, and the bare levels the strained film's.", "hse06_gap_eV": 8.2, "r2scan_rvv10_gap_without_spin_orbit_coupling_eV": 7.18, "spin_orbit_coupling_included": false, "bare_ionisation_energy_eV": 8.15, "bare_electron_affinity_eV": -0.05}, "fit": "2 cells of Al₂O₃(01-12) on 1 of Ag₂SiO₃(010), with [2-1-10] along [100], in 45.3 Å² and 184 atoms; the film is strained by −2.7% and −4.2% in the plane and +3.2% along its normal", "values": {"valence_offset_eV": -1.0, "conduction_offset_eV": 5.18, "work_of_separation_J_per_m2": 1.11, "shortest_distance_across_A": 1.79, "interface_dipole_eV": 0.3, "alignment": "straddling (type I), with the lower conduction edge in Ag₂SiO₃ and the higher valence edge in Ag₂SiO₃"}, "standard_errors": {}, "definitions": {"valence_offset_eV": "The film's valence edge less the substrate's.", "conduction_offset_eV": "The film's conduction edge less the substrate's.", "work_of_separation_J_per_m2": "The energy to part the interface into two relaxed slabs, with the film still strained.", "shortest_distance_across_A": "The shortest distance between an atom of the substrate and one of the film.", "interface_dipole_eV": "How far joining raises the film's levels against the substrate's, from where a common vacuum level puts them."}, "search": ["the learned potential PET-MAD, with D3's dispersion, relaxed 32 placings, and has a work of separation of 1.16 J/m² for this one", "Ag₂SiO₃ ends, before relaxing and in one cell of its face, in AgO, AgSiO at 1.7 Å, O at 2.0 Å, O₂ at 3.0 Å (the cut goes through a plane of Ag₂O, and leaves it partly filled, with AgO)", "Al₂O₃ ends, before relaxing and in one cell of its face, in O₂, Al₂ at 0.4 Å, O₂ at 1.1 Å, Al₂ at 1.8 Å"], "other_endings": [], "bonding": "shortest distance across 1.79 Å (Al–O, the film's atom first); contacts within 1.17 times their covalent radii and 0.7 Å of both atoms' shortest: Al–O 2.2 per nm² at 1.79 Å, O–Ag 4.4 per nm² at 2.19–2.38 Å, Al–Ag 2.2 per nm² at 2.69 Å", "structure": {"cell_A": [[4.551, 0.0, 0.0], [0.0, 9.953, 0.0], [0.0, 0.0, 57.6]], "symbols": "Ag O Ag Si O O O O Si Ag Ag O O Ag Ag Si O O O O Si Ag Ag O O Ag Ag Si O O O O Si Ag Ag O O Ag Ag Si O O O O Si Ag Ag O O Ag Ag Si O O O O Si Ag Ag O O Ag Ag Si O O O O Si Ag Ag O O Ag Ag Si O O O O Si Ag O Ag O O Al Al O O Al Al O O O O Al Al O O Al Al O O O O Al Al O O Al Al O O O O Al Al O O Al Al O O O O Al Al O O Al Al O O O O Al Al O O Al Al O O O O Al Al O O Al Al O O O O Al Al O O Al Al O O O O Al Al O O Al Al O O O O Al Al O O Al Al O O", "substrate_atoms": 84, "positions_from_the_learned_potential_A": [[1.98, 6.81, 7.38], [0.23, 5.71, 7.05], [0.62, 8.76, 8.83], [4.21, 5.6, 8.54], [3.55, 7.1, 8.87], [3.06, 4.46, 8.75], [0.78, 5.33, 9.72], [1.32, 2.73, 9.88], [1.98, 4.21, 9.95], [2.67, 1.15, 10.09], [2.32, 7.5, 10.58], [4.14, 9.67, 10.59], [2.63, 4.5, 11.41], [4.45, 2.78, 11.63], [4.12, 5.96, 12.0], [0.22, 9.34, 12.03], [0.86, 7.84, 12.13], [1.37, 0.5, 12.38], [3.65, 9.44, 13.23], [3.2, 2.1, 13.48], [2.51, 0.63, 13.57], [1.83, 3.81, 13.62], [2.18, 7.18, 13.89], [0.41, 5.34, 14.09], [1.86, 0.36, 15.01], [0.1, 2.2, 15.21], [0.45, 8.78, 15.48], [4.32, 5.61, 15.53], [3.62, 7.08, 15.62], [3.18, 4.46, 15.87], [0.9, 5.49, 16.73], [1.35, 2.88, 16.98], [2.04, 4.35, 17.06], [2.72, 1.17, 17.12], [2.37, 7.75, 17.38], [4.14, 9.59, 17.59], [2.69, 4.61, 18.51], [4.45, 2.77, 18.71], [4.1, 6.15, 18.98], [0.23, 9.32, 19.03], [0.93, 7.85, 19.12], [1.38, 0.51, 19.37], [3.65, 9.44, 20.23], [3.2, 2.1, 20.47], [2.51, 0.63, 20.56], [1.83, 3.81, 20.62], [2.18, 7.18, 20.88], [0.41, 5.34, 21.09], [1.86, 0.36, 22.01], [0.1, 2.2, 22.21], [0.45, 8.78, 22.48], [4.32, 5.61, 22.53], [3.62, 7.08, 22.62], [3.18, 4.46, 22.87], [0.9, 5.49, 23.72], [1.35, 2.88, 23.97], [2.04, 4.35, 24.06], [2.72, 1.17, 24.12], [2.37, 7.75, 24.38], [4.14, 9.59, 24.59], [2.69, 4.61, 25.5], [4.45, 2.77, 25.71], [4.1, 6.15, 25.97], [0.23, 9.32, 26.03], [0.93, 7.85, 26.12], [1.36, 0.53, 26.33], [3.64, 9.45, 27.21], [3.13, 2.1, 27.49], [2.48, 0.62, 27.53], [1.84, 3.95, 27.61], [2.24, 7.17, 28.0], [0.47, 5.53, 28.2], [1.77, 0.26, 28.92], [0.07, 2.4, 29.07], [0.38, 8.78, 29.55], [4.38, 5.73, 29.68], [3.66, 7.18, 29.84], [3.2, 4.58, 29.84], [0.92, 5.44, 30.86], [1.5, 2.8, 30.67], [2.08, 4.3, 31.02], [2.99, 0.76, 30.68], [2.77, 4.27, 32.45], [4.48, 2.42, 32.14], [4.09, 6.45, 50.55], [0.42, 8.94, 50.55], [1.0, 5.59, 50.13], [3.51, 8.08, 50.13], [2.52, 9.53, 49.54], [1.99, 7.04, 49.54], [3.37, 5.97, 48.75], [1.14, 8.45, 48.75], [0.42, 0.24, 48.33], [4.09, 7.7, 48.33], [1.82, 8.53, 47.01], [2.69, 6.04, 47.01], [3.4, 7.75, 46.64], [1.11, 0.29, 46.64], [0.25, 6.68, 45.88], [4.26, 9.17, 45.88], [1.11, 8.11, 45.12], [3.4, 5.62, 45.12], [2.7, 7.34, 44.78], [1.82, 9.82, 44.78], [4.09, 5.69, 43.41], [0.42, 8.18, 43.41], [1.13, 9.9, 43.06], [3.38, 7.41, 43.06], [2.52, 8.83, 42.3], [1.99, 6.34, 42.3], [3.38, 0.3, 41.54], [1.13, 7.76, 41.54], [0.42, 9.48, 41.2], [4.09, 6.99, 41.19], [1.82, 7.84, 39.82], [2.7, 0.37, 39.82], [3.41, 7.07, 39.48], [1.11, 9.56, 39.48], [0.25, 6.01, 38.76], [4.27, 8.49, 38.73], [1.11, 7.4, 37.95], [3.41, 9.9, 37.96], [2.69, 6.65, 37.6], [1.83, 9.13, 37.6], [4.11, 0.03, 36.25], [0.42, 7.48, 36.26], [1.16, 9.18, 35.86], [3.39, 6.63, 35.82], [2.54, 8.12, 35.07], [1.99, 5.64, 35.02], [3.52, 9.55, 34.51], [1.02, 7.09, 34.46], [0.44, 8.73, 34.04], [4.12, 6.24, 34.07], [4.09, 1.48, 50.55], [0.42, 3.96, 50.55], [1.0, 0.62, 50.13], [3.51, 3.1, 50.13], [2.52, 4.55, 49.54], [1.99, 2.06, 49.54], [3.37, 0.99, 48.75], [1.14, 3.48, 48.75], [0.42, 5.21, 48.33], [4.09, 2.73, 48.33], [1.82, 3.55, 47.01], [2.69, 1.07, 47.01], [3.4, 2.78, 46.64], [1.11, 5.27, 46.64], [0.25, 1.71, 45.88], [4.26, 4.2, 45.88], [1.11, 3.13, 45.12], [3.4, 0.64, 45.12], [2.7, 2.36, 44.78], [1.82, 4.85, 44.78], [4.09, 0.72, 43.41], [0.42, 3.2, 43.41], [1.13, 4.92, 43.06], [3.38, 2.43, 43.06], [2.52, 3.85, 42.3], [1.99, 1.37, 42.3], [3.38, 5.27, 41.54], [1.13, 2.79, 41.54], [0.42, 4.51, 41.2], [4.09, 2.02, 41.19], [1.82, 2.86, 39.82], [2.7, 5.35, 39.82], [3.41, 2.09, 39.48], [1.11, 4.58, 39.48], [0.25, 1.02, 38.73], [4.26, 3.51, 38.75], [1.11, 2.46, 37.97], [3.4, 4.93, 37.96], [2.69, 1.67, 37.62], [1.81, 4.15, 37.6], [4.11, 4.99, 36.33], [0.41, 2.47, 36.29], [1.1, 4.28, 35.83], [3.35, 1.78, 35.91], [2.52, 3.15, 35.08], [2.02, 0.66, 35.08], [3.37, 4.6, 34.08], [1.05, 2.12, 34.57], [0.39, 3.72, 34.1], [4.13, 1.24, 34.0]], "relaxed_positions_A": [[1.98, 6.81, 7.38], [0.23, 5.71, 7.05], [0.62, 8.76, 8.83], [4.21, 5.6, 8.54], [3.55, 7.1, 8.87], [3.06, 4.46, 8.75], [0.78, 5.33, 9.72], [1.32, 2.73, 9.88], [1.98, 4.21, 9.95], [2.67, 1.15, 10.09], [2.32, 7.5, 10.58], [4.14, 9.67, 10.59], [2.63, 4.5, 11.41], [4.45, 2.78, 11.63], [4.12, 5.96, 12.0], [0.22, 9.34, 12.03], [0.86, 7.84, 12.13], [1.37, 0.5, 12.38], [3.65, 9.44, 13.23], [3.2, 2.1, 13.48], [2.51, 0.63, 13.57], [1.83, 3.81, 13.62], [2.18, 7.18, 13.89], [0.41, 5.34, 14.09], [1.86, 0.36, 15.01], [0.1, 2.2, 15.21], [0.45, 8.78, 15.48], [4.32, 5.61, 15.53], [3.62, 7.08, 15.62], [3.18, 4.46, 15.87], [0.9, 5.49, 16.73], [1.35, 2.88, 16.98], [2.04, 4.35, 17.06], [2.72, 1.17, 17.12], [2.37, 7.75, 17.38], [4.14, 9.59, 17.59], [2.69, 4.61, 18.51], [4.45, 2.77, 18.71], [4.1, 6.15, 18.98], [0.23, 9.32, 19.03], [0.93, 7.85, 19.12], [1.38, 0.51, 19.37], [3.65, 9.44, 20.23], [3.2, 2.1, 20.47], [2.51, 0.63, 20.56], [1.83, 3.81, 20.62], [2.18, 7.18, 20.88], [0.41, 5.34, 21.09], [1.86, 0.36, 22.01], [0.1, 2.2, 22.21], [0.45, 8.78, 22.48], [4.32, 5.61, 22.53], [3.62, 7.08, 22.62], [3.18, 4.46, 22.87], [0.9, 5.49, 23.72], [1.35, 2.88, 23.97], [2.04, 4.35, 24.06], [2.72, 1.17, 24.12], [2.37, 7.75, 24.38], [4.14, 9.59, 24.59], [2.69, 4.61, 25.5], [4.45, 2.77, 25.71], [4.1, 6.15, 25.97], [0.23, 9.32, 26.03], [0.93, 7.85, 26.12], [1.35, 0.53, 26.35], [3.63, 9.45, 27.21], [3.14, 2.1, 27.49], [2.48, 0.62, 27.53], [1.83, 3.94, 27.6], [2.22, 7.18, 27.99], [0.47, 5.52, 28.16], [1.79, 0.27, 28.94], [0.06, 2.39, 29.08], [0.37, 8.8, 29.54], [4.37, 5.73, 29.64], [3.66, 7.17, 29.77], [3.2, 4.57, 29.81], [0.93, 5.45, 30.82], [1.48, 2.82, 30.65], [2.08, 4.32, 31.0], [2.93, 0.82, 30.71], [2.78, 4.29, 32.42], [4.48, 2.42, 32.13], [4.1, 6.47, 50.53], [0.42, 8.95, 50.53], [1.01, 5.6, 50.11], [3.51, 8.09, 50.11], [2.53, 9.54, 49.52], [1.99, 7.05, 49.52], [3.37, 5.98, 48.73], [1.15, 8.47, 48.73], [0.42, 0.25, 48.32], [4.1, 7.71, 48.31], [1.83, 8.54, 46.99], [2.7, 6.05, 46.99], [3.41, 7.77, 46.63], [1.11, 0.3, 46.63], [0.25, 6.7, 45.87], [4.27, 9.19, 45.87], [1.11, 8.12, 45.11], [3.41, 5.63, 45.11], [2.7, 7.35, 44.76], [1.82, 9.83, 44.76], [4.1, 5.7, 43.39], [0.43, 8.19, 43.39], [1.14, 9.91, 43.04], [3.39, 7.42, 43.04], [2.53, 8.84, 42.28], [2.0, 6.35, 42.28], [3.39, 0.31, 41.52], [1.14, 7.77, 41.52], [0.43, 9.49, 41.18], [4.1, 7.0, 41.18], [1.82, 7.85, 39.81], [2.7, 0.38, 39.8], [3.41, 7.08, 39.46], [1.11, 9.57, 39.46], [0.25, 6.02, 38.72], [4.28, 8.5, 38.7], [1.12, 7.42, 37.93], [3.42, 9.91, 37.94], [2.7, 6.65, 37.56], [1.84, 9.15, 37.57], [4.12, 0.05, 36.22], [0.42, 7.49, 36.23], [1.17, 9.19, 35.84], [3.4, 6.64, 35.8], [2.55, 8.13, 35.04], [1.99, 5.65, 35.0], [3.53, 9.56, 34.48], [1.02, 7.1, 34.43], [0.45, 8.75, 34.02], [4.12, 6.25, 34.04], [4.1, 1.49, 50.53], [0.42, 3.98, 50.53], [1.01, 0.63, 50.11], [3.51, 3.12, 50.11], [2.53, 4.56, 49.52], [1.99, 2.07, 49.52], [3.37, 1.0, 48.73], [1.15, 3.49, 48.73], [0.42, 5.23, 48.32], [4.1, 2.74, 48.31], [1.83, 3.56, 46.99], [2.7, 1.08, 46.99], [3.41, 2.79, 46.63], [1.11, 5.28, 46.63], [0.25, 1.72, 45.87], [4.27, 4.21, 45.87], [1.11, 3.14, 45.11], [3.41, 0.65, 45.11], [2.7, 2.37, 44.76], [1.82, 4.86, 44.76], [4.1, 0.73, 43.39], [0.43, 3.22, 43.39], [1.14, 4.93, 43.04], [3.39, 2.45, 43.04], [2.53, 3.87, 42.28], [2.0, 1.38, 42.28], [3.39, 5.29, 41.52], [1.14, 2.8, 41.52], [0.43, 4.52, 41.18], [4.1, 2.03, 41.18], [1.82, 2.87, 39.81], [2.7, 5.36, 39.8], [3.41, 2.1, 39.46], [1.11, 4.59, 39.46], [0.25, 1.03, 38.7], [4.26, 3.52, 38.71], [1.11, 2.47, 37.96], [3.41, 4.94, 37.94], [2.69, 1.67, 37.59], [1.82, 4.16, 37.57], [4.11, 5.0, 36.29], [0.42, 2.48, 36.26], [1.11, 4.28, 35.81], [3.35, 1.79, 35.9], [2.52, 3.16, 35.05], [2.03, 0.67, 35.05], [3.38, 4.61, 34.07], [1.05, 2.13, 34.55], [0.39, 3.72, 34.07], [4.14, 1.25, 33.95]], "largest_force_eV_per_A": 0.064}, "notes_on_the_results": {"warnings": ["Ag₂SiO₃'s bare levels, and so the dipole, are those of its partly filled plane, and may be far from a real surface's. So may the line-up, where the crystals hardly bond."]}, "run_times": ["structure search with the learned potential PET-MAD and D3 (184 atoms): 518 s on 16 vCPUs (AMD EPYC).", "r²SCAN+rVV10 potentials and edges of a bulk crystal in our DFT code, 2 runs (10 to 24 atoms): 8 to 16 s each on 16 vCPUs (AMD EPYC).", "HSE06 band edges of a bulk crystal in our DFT code (24 atoms): 9 s on 60 vCPUs (AMD EPYC).", "HSE06 band edges of a bulk crystal in our DFT code (10 atoms): 20 s on 16 vCPUs (Intel Xeon).", "r²SCAN+rVV10 relaxation of a slab in our DFT code, 3 runs (84 to 184 atoms): 63 to 1,062 s each on 16 vCPUs (AMD EPYC, Intel Xeon).", "r²SCAN+rVV10 single point of a slab in our DFT code, 3 runs (84 to 184 atoms): 25 to 305 s each on 16 vCPUs (AMD EPYC, Intel Xeon)."]}